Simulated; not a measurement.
{"formula": "CsLiGd2O4", "space_group": "Cmcm", "property": "orbital make-up of the electronic states", "method": {"name": "r²SCAN, with Löwdin's projections of the states", "program": "our DFT code", "known_error": "In our tests on 61 crystals, our DFT code and VASP agreed within 0.05 eV on a centre and 1 point on a share nine times in ten, but another choice of orbitals often changes a share by 10 to 60% of itself, and typically moves a centre by 0.1 eV, or by 0.3 for an early metal's d and 0.7 for a metal's p."}, "notes": ["Our DFT code projects the states on free atoms' orbitals, made orthogonal by Löwdin's method, and our own script averages over energy, so counts and shares are approximate.", "A shell's centre is the mean energy of the middle 80% of its filled states, over all its element's atoms, and its marks are the means around their 10% and 90% points. Its count includes its share of the bonds, so a formally empty shell has one too.", "What a shell has below the lowest energy that is counted, as in the 2s bands of N, O and F, is left out, so its count can be short.", "r²SCAN puts Gd's filled 4f states about 3 eV too high, and its empty ones too low.", "Energies are from the valence-band top, and states are counted down to −12 eV, or −17 for Cs 5p. A shell may have gaps between its marks, so its centre is a mean and needn't be a level. Weight in a distant band can pull a mark far out, and the centre too.", "The shares of the highest filled and the lowest empty state are means over any states that are degenerate with them. Those within 0.3 eV can differ, since a flatter band nearby can outweigh that state.", "The rest of the states lies in shells that aren't named, such as most elements' outer s, or in no orbital, as between the atoms. Most metals' empty p shells aren't projected on, so their neighbours' counts and shares take in part of that weight.", "The empty d shell of Cs isn't projected on, so the other atoms' shares take in part of that weight.", "The d shell of Gd is wide enough to take in part of the neighbours' states, so its weight in the filled states can be too high.", "These states are calculated without spin–orbit coupling, which would split Cs 5p and Gd 4f.", "The remaining notes are on the crystal's structure and ground state.", "The gap in r²SCAN is typically 20 to 30% too narrow, by our tests.", "r²SCAN can choose the wrong magnetic order, or give one to a crystal that really has none."], "values": {"filled_shells": {"Cs 5p": {"electrons_per_atom": 5.9, "centre_eV": -6.99, "lower_mark_eV": -7.8, "upper_mark_eV": -5.6}, "Gd 5d": {"electrons_per_atom": 1.3, "centre_eV": -1.87, "lower_mark_eV": -3.2, "upper_mark_eV": -0.8}, "Gd 4f": {"electrons_per_atom": 7.1, "centre_eV": -2.18, "lower_mark_eV": -2.5, "upper_mark_eV": -1.4}, "O 2p": {"electrons_per_atom": 5.0, "centre_eV": -1.32, "lower_mark_eV": -2.5, "upper_mark_eV": -0.3}}, "shares_within_0.3_eV_of_the_valence_band_top_percent": {"O 2p": 85, "Gd 4f": 9, "Gd 5d": 2, "the rest": 4}, "shares_within_0.3_eV_of_the_conduction_band_bottom_percent": {"Gd 5d": 60, "Gd 4f": 11, "O 2p": 6, "the rest": 23}, "shares_of_the_highest_filled_state_percent": {"O 2p": 85, "Gd 4f": 10, "Gd 5d": 1, "the rest": 3}, "shares_of_the_lowest_empty_state_percent": {"Gd 5d": 60, "Gd 4f": 6, "O 2p": 5, "the rest": 29}}, "structure": {"cell": {"a": 3.55, "b": 12.047, "c": 11.811}, "sites": [["Cs", "4c", 0, 0.0987, 0.25], ["Li", "4c", 0, 0.8167, 0.25], ["Gd", "8f", 0, 0.3652, 0.0577], ["O", "4a", 0, 0, 0], ["O", "4c", 0, 0.3895, 0.25], ["O", "8f", 0, 0.2466, 0.5974]], "relaxed_in": "r²SCAN", "starting_structure": "a guess, made by putting other elements into another crystal's structure, and relaxing or resizing it with learned potentials"}, "ground_state": {"method": "r²SCAN", "program": "our DFT code", "energy_above_hull_meV_per_atom": 0, "magnetic_order": "antiferromagnetic"}, "notes_on_the_results": {"notes": ["The highest energy at which Cs 5p holds most of the states is −5.90 eV, and the next band begins 2.95 eV above that."]}, "run_times": {"this_property": ["Our DFT code, r²SCAN single point with density of states (16 atoms, 192 k-points, 1,280-point k-mesh for the density of states, spin-polarised): 1.8 min on 16 vCPUs (AMD EPYC)."]}}